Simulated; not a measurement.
{"reaction": "NiCl2 + SiH4 → Ni(SiH3)Cl + HCl", "what": "Silylation in the gas: the SiH3 of SiH4 takes the place of Cl on Ni, and that leaves with its H.", "about": "One reaction of two uncharged molecules in the gas. The first is a precursor for atomic layer or chemical vapour deposition, a fragment of one or the product of its earlier exchanges, and the other a co-reactant, etchant, by-product or radical that it may meet. Such reactions run where doses overlap, and are only analogues of those on a surface. The reaction was listed by rule, so the same pair may react faster in another way, and its molecules may never have been made. Each is taken as a monomer, though some, such as BH3 and many of Al's, dimerise. Formulas show which atoms are joined, and no multiple bonds.", "method": {"program": "PySCF 2.15.1, in Gaussian basis sets with density fitting. Elements beyond Kr have scalar-relativistic core potentials, and lighter ones no relativity.", "search": "The learned potential OrbMol-v2 searched each molecule's shapes, conformers and spins. It sought the path from random guesses with the bonds half made, and by drawing the free molecules together, and followed each saddle down on both sides. Isomers of one complex are taken to interconvert freely.", "structures": "The lowest few forms of each molecule and the lowest path's saddles were relaxed in ωB97X-D3(BJ), in def2-TZVP with def2-SVP on C and H. So were that path's intermediates, and the reactants' complex and the deepest one where the potential binds them by over 34 kJ/mol, in one whole spin. That functional also gave the harmonic vibrations (by finite differences), the dipoles, the Mayer bond orders and the Hirshfeld charges, whose free atoms are spherical, spin-restricted Hartree–Fock ones.", "energies": "Single points on those structures in def2-TZVPD, with no counterpoise correction. ωB97M-V is the main method, and each molecule has the spin that is lowest in it. Open shells are unrestricted, and so is a singlet saddle, pair's complex or molecule with a partly filled d shell, where ωB97X-D3(BJ) finds that lower. Those states were tested for stability only in that functional, from which the others start. The d⁰ molecules of Cr, Ru and Os were tested too, unless a doubt says otherwise, but are taken as open shells only where all four functionals prefer that by 8 kJ/mol or more, since exact exchange favours it. Other singlet molecules are restricted and untested. r²SCAN has no exact exchange, and usually puts barriers too low. Spin–orbit coupling is left out, but for the levels of free O, OH and halogen atoms, which are from separate first-order PBE0 runs in our DFT code.", "CCSD(T)": "On restricted Hartree–Fock orbitals with a frozen core, in def2-TZVPP, plus MP2's change on going to def2-QZVPP. It isn't extrapolated to a complete basis. Transition metals' outer s and p shells, and the d shells of Ga to Br and In to I, are correlated in these valence bases with no counterpoise correction, which overbinds their saddles and complexes (by up to 26 kJ/mol, or 39%, in a few tests in MP2).", "thermal_terms": "Ideal gases at 1 bar, of rigid rotors with unscaled harmonic vibrations, each in one conformer. The entropy of modes under about 100 cm⁻¹ is damped by Grimme's formula. All the methods share these terms.", "rates": "Transition-state theory from the free reactants over each saddle, with Eckart's tunnelling. That is in series with their meeting, as hard spheres 5 Å across, and with the products' parting, by detailed balance with such a meeting (or for a single product, with its falling apart at kT/h). They're forward rates, in the limit of high pressure, with any complex in a steady state. An error of 10 kJ/mol changes one eightfold at 300 °C. The shared entropies' error can be tenfold too, and isn't in the spread."}, "known_errors": ["Against measurements on small molecules, ωB97M-V missed three of our five marks. Its reaction enthalpies are off by 7 kJ/mol on average (8%) in 27 cases with no transition metal, which passed, and by 20 (24%) in 14 with one, which missed. Its 16 rates of abstraction are off threefold on average, which passed. Its 12 other rates are off twentyfold, and their changes between like cases by 106%, which missed. The worst are its only two of transition metals: Ti(NMe2)4 with NH3 is ten million times too slow, for no known reason, and Fe(CO)4 with H2, which changes spin, 20,000 times too fast. Its 20 activation energies are off by 7 kJ/mol (42%), which missed. In that order CCSD(T), which lacks that Ti case, is off by 6%, 16%, elevenfold, eightfold and 21%. Four more cases have no calculated rate. Nearly all the rates are of silanes and germanes, and none is of Mo, W, Ru, Rh or Ir, nor of an exchange between centres, a silylation, an addition to an oxo or a transfer of O.", "In 47 random cases with a rate, most of them small, a separate search from other random starts gave one over ten times higher in 1 (2%), by 300,000 times, and over ten times lower in 2.", "DFT refines only the potential's lowest saddle for a stage, unless that fails. "], "molecules": {"NiCl2": {"spin": "triplet", "reacting_bonds": ["Ni–Cl 2.07 Å, order 1.15"], "charges_e": ["Ni +0.41"], "dipole_D": 0.01, "symmetry_number": 2}, "SiH4": {"spin": "singlet", "reacting_bonds": ["H–Si 1.48 Å, order 0.96"], "dipole_D": 0.0, "symmetry_number": 12}, "Ni(SiH3)Cl": {"spin": "triplet", "other_spins_over_it_kJ_mol": {"singlet, as one determinant that mixes spins (⟨S²⟩ is 0.37 in ωB97M-V), so the pure spin's gap can be twice this": {"ωB97M-V": 23.3, "PW6B95-D3(BJ)": 22.0, "PBE0-D3(BJ)": 30.7, "r²SCAN-D4": 14.9}}, "reacting_bonds": ["Ni–Si 2.32 Å, order 0.97"], "charges_e": ["Ni +0.34"], "dipole_D": 3.02, "symmetry_number": 1}, "HCl": {"spin": "singlet", "reacting_bonds": ["H–Cl 1.28 Å, order 0.99"], "dipole_D": 1.26, "symmetry_number": 1}}, "reaction_enthalpy_at_298_K_kJ_mol": {"ωB97M-V": 123.1, "PW6B95-D3(BJ)": 122.3, "PBE0-D3(BJ)": 114.5, "r²SCAN-D4": 126.3, "CCSD(T)": 134.1, "range": "19.6 kJ/mol, 16% of their mean size", "signs": "agree"}, "of_which_zero_point_kJ_mol": -4.1, "reaction_entropy_at_298_K_J_mol_K": 33.1, "ωB97M-V_reaction_free_energy_at_1_bar_kJ_mol": {"100 °C": 110.7, "200 °C": 107.3, "300 °C": 103.7, "400 °C": 100.1}, "paths": [{"whole_spin": "triplet", "tries": 192, "path": "The lowest found. A lower one may exist.", "stages": [{"saddle_between": "the reactants' complex and the products' complex, by descents in DFT", "imaginary_mode_cm-1": "441i", "enthalpy_over_the_free_reactants_at_298_K_kJ_mol": {"ωB97M-V": 110.1, "PW6B95-D3(BJ)": 102.6, "PBE0-D3(BJ)": 87.4, "r²SCAN-D4": 88.8, "CCSD(T)": 115.4, "range": "28.0 kJ/mol, 28% of their mean size", "signs": "agree"}, "of_which_zero_point_kJ_mol": -5.4, "entropy_at_298_K_J_mol_K": -107.0, "parting": ["Ni–Cl 2.37 Å, order 0.51", "H–Si 2.14 Å, order 0.17"], "forming": ["Ni–Si 2.39 Å, order 0.76", "H–Cl 1.43 Å, order 0.59"], "other_bonds_between_the_two": ["Ni–H 1.82 Å, order 0.18"], "charge_on_the_first_reactants_atoms_e": -0.06, "spin_on_them": 1.79, "structure_Å": "Ni 0.00 0.00 0.00; Cl -1.72 -0.80 -1.42; Cl 1.12 -0.09 1.79; Si 0.75 1.74 -1.46; H 0.14 1.96 -2.80; H 0.56 2.98 -0.66; H -0.79 0.26 -1.62; H 2.19 1.45 -1.64"}], "lowest_complexes_found": [{"what": "the reactants' complex", "enthalpy_over_the_free_reactants_at_298_K_kJ_mol": {"ωB97M-V": -25.4, "PW6B95-D3(BJ)": -25.7, "PBE0-D3(BJ)": -30.1, "r²SCAN-D4": -30.6, "range": "5.2 kJ/mol, 19% of their mean size", "signs": "agree"}, "entropy_at_298_K_J_mol_K": -95.7, "parting": ["Ni–Cl 2.11 Å, order 1.04", "H–Si 1.53 Å, order 0.68"], "forming": ["Ni–Si 2.74 Å, order 0.24", "H–Cl 2.95 Å, order 0.00"], "other_bonds_between_the_two": ["Ni–H 1.78 Å, order 0.28"], "charge_on_the_first_reactants_atoms_e": -0.17, "spin_on_them": 1.92}]}], "rates": {"°C": [100, 200, 300, 400], "log10_rate_constant_cm3_per_molecule_and_s": {"ωB97M-V": [-27.4, -24.0, -21.7, -20.1], "PW6B95-D3(BJ)": [-26.4, -23.2, -21.0, -19.5], "PBE0-D3(BJ)": [-24.4, -21.5, -19.6, -18.3], "r²SCAN-D4": [-25.4, -21.9, -19.8, -18.4], "CCSD(T)": [-28.2, -24.6, -22.2, -20.5], "range": [3.8, 3.1, 2.6, 2.2]}, "ωB97M-V_log10_chance_per_collision": [-18.1, -14.7, -12.4, -10.8], "ωB97M-V_limited_at_300_°C_by": "a saddle", "ωB97M-V_tunnelling_factor_at_the_highest_saddle": [1.0, 1.0, 1.0, 1.0]}, "doubts": ["Some of these results are doubtful; see the notes after them."], "notes_on_the_results": {"doubts": ["CCSD(T) is unsure for Ni(SiH3)Cl, whose T1 diagnostic is 0.057.", "CCSD(T) is unsure for the triplet saddle, whose T1 diagnostic is 0.049."]}, "run_times": ["search over shapes, conformers and spins, with the learned potential OrbMol-v2, 4 runs (2 to 6 atoms): 10 to 20 s each on 4 vCPUs (AMD EPYC, Intel Xeon).", "ωB97X-D3(BJ) relaxations and vibrations, and single points in four functionals, in PySCF, 2 runs (3 to 6 atoms): 596 to 666 s each on 16 vCPUs (AMD EPYC, Intel Xeon).", "ωB97X-D3(BJ) relaxations and vibrations, and single points in four functionals, in PySCF, 2 runs (2 to 5 atoms): 8 to 24 s each on 4 vCPUs (AMD EPYC).", "search for a reaction's path, with the learned potential OrbMol-v2, 2 runs (8 atoms): 87 to 257 s each on 16 vCPUs (AMD EPYC, Intel Xeon).", "ωB97X-D3(BJ) saddle search and vibrations, and single points in four functionals, in PySCF (8 atoms): 2,225 s on 8 vCPUs (AMD EPYC).", "ωB97X-D3(BJ) relaxation of a complex, its vibrations, and single points in four functionals, in PySCF (8 atoms): 717 s on 8 vCPUs (AMD EPYC).", "CCSD(T) in a triple-zeta basis, and MP2 in that and a quadruple-zeta one, in PySCF (8 atoms): 3,132 s on 16 vCPUs (AMD EPYC).", "CCSD(T) in a triple-zeta basis, and MP2 in that and a quadruple-zeta one, in PySCF, 2 runs (3 to 6 atoms): 410 to 1,352 s each on 8 vCPUs (AMD EPYC).", "CCSD(T) in a triple-zeta basis, and MP2 in that and a quadruple-zeta one, in PySCF, 2 runs (2 to 5 atoms): 4 to 38 s each on 4 vCPUs (AMD EPYC)."]}